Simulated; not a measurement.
{"material": "P6₃/mmc BaAgSb(0001) on P-3m1 HfSe₂(0001)", "family": "junctions of semiconductors and insulators", "design": {"substrate": "HfSe2", "film": "BaAgSb", "fit": 1}, "method": "One abrupt interface between two stoichiometric slabs in vacuum, at 0 K, with the film strained to the substrate. Indices are on the axes of each space group's standard setting. Each crystal was relaxed beforehand in r²SCAN+rVV10 in VASP. The learned potential PET-MAD ranked its faces and endings, and with D3 chose the arrangement, and but for magnetic metals and some other magnets set the film's thinning and inner displacements and each slab's far face, which DFT holds as they are. r²SCAN+rVV10 in our DFT code (PAW, 480 eV, dipole correction) relaxed up to 6 Å on each side of the interface, and the same atoms of each slab alone, for up to three pairs of endings. The values are those of the pair with the highest work of separation less the cost of its two cuts, which is the potential's less what the bare slabs gain in DFT. Band edges are those of the unstrained bulk crystals in HSE06, plus any spin–orbit shift from r²SCAN in VASP, lined up by the atoms' potentials in each slab's middle, and followed to the interface along any field there.", "check_against_measurements": {"summary": "The valence offsets were compared with published measurements on 103 pairs, whatever face was measured, and the conduction offsets on 40, many of them derived from measured gaps. They were 0.91 and 0.93 eV off (root mean square). Half of the valence offsets were within 0.38 eV, but 19 missed by over 1 eV, and the worst by 3.9 eV. Sorted afterwards, those with a face that is said to be made neutral by a partly filled plane, or with a warning of a field, did no better than predicting no change, and those with a gap of over 6 eV were about 1.2 eV off. The work and the dipole are unchecked. About a fifth of the library was added after this comparison: most of its magnets, ordered alloys and semimetals, every crystal of over 24 atoms, and those with Pr, Nd or a noble gas.", "properties": {"valence offset": {"bar": "missed, with a mean error in a change of 0.92 eV, against a bar of 0.35 and 1.76 for predicting no change", "least_change_taken_as_resolved": "0.95 eV"}, "conduction offset": {"bar": "missed, with a mean error in a change of 0.70 eV, against a bar of 0.35 and 1.42 for predicting no change", "least_change_taken_as_resolved": "0.95 eV"}}}, "warnings": ["Nothing tests how far the two crystals would react in time, or whether this interface could be grown. Other faces, endings or oxygen contents can give very different values."], "caution": "Some of these results are doubtful; see the notes after them.", "substrate": {"formula": "HfSe2", "space_group": "P-3m1", "lattice_lengths_A": [3.755, 3.755, 6.19], "face": "(0001)", "cells_in_the_ending": 1, "outer_planes_before_relaxing": "Se, Hf at 1.6 Å", "on_the_relaxed_bare_face": "each element's outermost atom lies at a depth of 0.0 Å for Se and 1.6 Å for Hf", "hse06_gap_eV": 1.0, "r2scan_rvv10_gap_without_spin_orbit_coupling_eV": 0.78, "spin_orbit_coupling_included": true, "bare_ionisation_energy_eV": 5.86, "bare_electron_affinity_eV": 4.87}, "film": {"formula": "BaAgSb", "space_group": "P6_3/mmc", "lattice_lengths_A": [4.844, 4.844, 9.208], "face": "(0001)", "cells_in_the_ending": 2, "outer_planes_before_relaxing": "Ba, Ag₂Sb₂ at 2.3 Å", "on_the_relaxed_bare_face": "each element's outermost atom lies at a depth of 0.0 Å for Ba, 1.7 Å for Sb and 1.7 Å for Ag", "note": "The lattice lengths are the unstrained crystal's, and the bare levels the strained film's.", "hse06_gap_eV": 0.35, "r2scan_rvv10_gap_without_spin_orbit_coupling_eV": 0.26, "spin_orbit_coupling_included": true, "bare_ionisation_energy_eV": 1.24, "bare_electron_affinity_eV": 0.89}, "fit": "4 cells of BaAgSb(0001) on 7 of HfSe₂(0001), with [2-1-10] along [5-4-10], in 85.5 Å² and 144 atoms; the film is strained by +2.5% and +2.5% in the plane and −2.0% along its normal", "values": {"valence_offset_eV": 1.36, "conduction_offset_eV": 0.72, "work_of_separation_J_per_m2": 0.65, "shortest_distance_across_A": 3.18, "interface_dipole_eV": -3.26, "alignment": "a broken gap (type III), with the lower conduction edge in HfSe₂ and the higher valence edge in BaAgSb"}, "standard_errors": {"valence_offset_eV": 0.2, "conduction_offset_eV": 0.2, "interface_dipole_eV": 0.2}, "definitions": {"valence_offset_eV": "The film's valence edge less the substrate's.", "conduction_offset_eV": "The film's conduction edge less the substrate's.", "work_of_separation_J_per_m2": "The energy to part the interface into two relaxed slabs, with the film still strained.", "shortest_distance_across_A": "The shortest distance between an atom of the substrate and one of the film.", "interface_dipole_eV": "How far joining raises the film's levels against the substrate's, from where a common vacuum level puts them.", "standard_errors": "Rough allowances for tied endings, a field in a slab, charge in r²SCAN's bands or a semimetal's gap on the k-mesh. They aren't statistical, and leave out the method's own error."}, "search": ["the learned potential PET-MAD, with D3's dispersion, relaxed 32 placings, and has a work of separation of 0.75 J/m² for this one", "HfSe₂ ends, before relaxing and in one cell of its face, in Se, Hf at 1.6 Å", "BaAgSb(0001) is made neutral by a partly filled outer plane, and ends, before relaxing and in 2 cells of its face, in Ba, Ag₂Sb₂ at 2.3 Å"], "other_endings": [], "bonding": "shortest distance across 3.18 Å (Ba–Se, the film's atom first); contacts within 1.17 times their covalent radii and 0.7 Å of both atoms' shortest: Ba–Se 7.0 per nm² at 3.18–3.52 Å", "structure": {"cell_A": [[-1.877, 9.755, 0.0], [-7.51, -6.503, 0.0], [0.0, 0.0, 60.48]], "symbols": "Se Hf Se Se Hf Se Se Hf Se Se Hf Se Se Hf Se Se Hf Se Se Hf Se Se Hf Se Se Hf Se Se Hf Se Se Hf Se Se Hf Se Se Hf Se Se Hf Se Se Hf Se Se Hf Se Se Hf Se Se Hf Se Se Hf Se Se Hf Se Se Hf Se Se Hf Se Se Hf Se Se Hf Se Se Hf Se Se Hf Se Se Hf Se Se Hf Se Ba Ag Sb Ag Sb Ba Ba Ag Sb Ag Sb Ba Ba Ag Sb Ag Sb Ba Ba Ag Sb Ag Sb Ba Ba Ag Sb Ag Sb Ba Ba Ag Sb Ag Sb Ba Ba Ag Sb Ag Sb Ba Ba Ag Sb Ag Sb Ba Ba Ag Sb Ag Sb Ba Ba Ag Sb Ag Sb Ba", "substrate_atoms": 84, "positions_from_the_learned_potential_A": [[-3.76, -2.17, 7.11], [-5.64, -3.26, 8.66], [-5.63, -1.08, 10.21], [-3.75, -2.17, 13.32], [-5.63, -3.25, 14.88], [-5.63, -1.08, 16.43], [-3.75, -2.17, 19.51], [-5.63, -3.25, 21.07], [-5.63, -1.08, 22.62], [-3.77, -2.14, 25.72], [-5.59, -3.27, 27.26], [-5.64, -1.09, 28.86], [-5.63, 1.08, 7.11], [-7.51, -0.01, 8.66], [-7.51, 2.17, 10.21], [-5.63, 1.08, 13.32], [-7.51, -0.0, 14.88], [-7.51, 2.17, 16.43], [-5.63, 1.08, 19.51], [-7.51, -0.0, 21.07], [-7.51, 2.17, 22.62], [-5.61, 1.08, 25.71], [-7.49, -0.05, 27.19], [-7.46, 2.13, 28.77], [-1.88, 1.08, 7.11], [-3.76, -0.01, 8.66], [-3.76, 2.17, 10.21], [-1.88, 1.08, 13.32], [-3.75, -0.0, 14.88], [-3.75, 2.17, 16.43], [-1.88, 1.08, 19.51], [-3.75, -0.0, 21.07], [-3.75, 2.17, 22.62], [-1.88, 1.07, 25.71], [-3.77, 0.03, 27.29], [-3.74, 2.18, 28.85], [-3.76, 4.33, 7.11], [-5.64, 3.25, 8.66], [-5.63, 5.42, 10.21], [-3.75, 4.34, 13.32], [-5.63, 3.25, 14.88], [-5.63, 5.42, 16.43], [-3.75, 4.34, 19.51], [-5.63, 3.25, 21.07], [-5.63, 5.42, 22.62], [-3.73, 4.34, 25.69], [-5.58, 3.28, 27.24], [-5.62, 5.41, 28.84], [-7.51, 4.33, 7.11], [-1.88, 9.75, 8.66], [-7.51, -4.33, 10.21], [-7.51, 4.34, 13.32], [0.0, 0.0, 14.88], [-7.51, -4.34, 16.43], [-7.51, 4.34, 19.51], [0.0, 0.0, 21.07], [-7.51, -4.34, 22.62], [-7.5, 4.33, 25.71], [-9.38, 3.22, 27.2], [-7.5, -4.38, 28.87], [-7.51, -2.17, 7.11], [-1.88, 3.25, 8.66], [-1.88, 5.42, 10.21], [-7.51, -2.17, 13.32], [-1.88, 3.25, 14.88], [-1.88, 5.42, 16.43], [-7.51, -2.17, 19.51], [-1.88, 3.25, 21.07], [-1.88, 5.42, 22.62], [-7.5, -2.22, 25.71], [-1.9, 3.23, 27.24], [-1.91, 5.44, 28.79], [-1.88, 7.59, 7.11], [-3.76, 6.5, 8.66], [-1.88, -1.08, 10.21], [-1.88, 7.59, 13.32], [-3.75, 6.5, 14.88], [-1.88, -1.08, 16.43], [-1.88, 7.59, 19.51], [-3.75, 6.5, 21.07], [-1.88, -1.08, 22.62], [-1.88, 7.57, 25.69], [-3.8, 6.51, 27.24], [-1.86, -1.09, 28.85], [-5.13, 6.13, 53.37], [-3.31, 3.95, 51.35], [-1.51, 1.77, 51.44], [-7.21, 0.67, 51.59], [-5.25, -1.48, 51.64], [-5.28, 6.1, 49.22], [-8.04, -2.02, 49.31], [-1.5, 1.77, 46.99], [-3.37, 3.94, 46.99], [-5.25, -1.48, 46.99], [-7.13, 0.68, 46.99], [-5.25, 6.1, 44.74], [-8.07, -2.03, 44.74], [-3.37, 3.94, 42.48], [-1.5, 1.77, 42.48], [-7.13, 0.68, 42.48], [-5.25, -1.48, 42.48], [-5.25, 6.1, 40.22], [-8.07, -2.03, 40.22], [-1.5, 1.77, 37.97], [-3.37, 3.94, 37.97], [-5.25, -1.48, 37.97], [-7.13, 0.68, 37.97], [-5.21, 6.1, 35.58], [-8.1, -2.02, 35.66], [-3.43, 3.94, 33.29], [-1.5, 1.8, 33.43], [-7.1, 0.71, 33.48], [-5.26, -1.47, 33.59], [-7.84, -2.07, 31.33], [-4.19, 1.25, 53.37], [-2.37, -0.93, 51.35], [-2.45, 6.64, 51.44], [-6.27, -4.21, 51.59], [-6.18, 3.4, 51.64], [-4.34, 1.22, 49.22], [-8.98, 2.86, 49.31], [-2.44, 6.64, 46.99], [-2.44, -0.94, 46.99], [-6.19, 3.39, 46.99], [-6.19, -4.19, 46.99], [-4.31, 1.23, 44.74], [-9.01, 2.85, 44.74], [-2.44, -0.94, 42.48], [-2.44, 6.64, 42.48], [-6.19, -4.19, 42.48], [-6.19, 3.39, 42.48], [-4.31, 1.23, 40.22], [-9.01, 2.85, 40.22], [-2.44, 6.64, 37.97], [-2.44, -0.94, 37.97], [-6.19, 3.39, 37.97], [-6.19, -4.19, 37.97], [-4.29, 1.25, 35.58], [-9.03, 2.84, 35.66], [-2.49, -0.95, 33.35], [-2.41, 6.64, 33.39], [-6.15, -4.2, 33.55], [-6.21, 3.4, 33.48], [-9.1, 2.91, 31.36]], "relaxed_positions_A": [[-3.76, -2.17, 7.11], [-5.64, -3.26, 8.66], [-5.63, -1.08, 10.21], [-3.75, -2.17, 13.32], [-5.63, -3.25, 14.88], [-5.63, -1.08, 16.43], [-3.75, -2.17, 19.51], [-5.63, -3.25, 21.07], [-5.63, -1.08, 22.62], [-3.77, -2.13, 25.71], [-5.59, -3.27, 27.27], [-5.64, -1.09, 28.85], [-5.63, 1.08, 7.11], [-7.51, -0.01, 8.66], [-7.51, 2.17, 10.21], [-5.63, 1.08, 13.32], [-7.51, 0.0, 14.88], [-7.51, 2.17, 16.43], [-5.63, 1.08, 19.51], [-7.51, 0.0, 21.07], [-7.51, 2.17, 22.62], [-5.61, 1.09, 25.7], [-7.49, -0.05, 27.19], [-7.46, 2.12, 28.77], [-1.88, 1.08, 7.11], [-3.76, -0.01, 8.66], [-3.76, 2.17, 10.21], [-1.88, 1.08, 13.32], [-3.75, 0.0, 14.88], [-3.75, 2.17, 16.43], [-1.88, 1.08, 19.51], [-3.75, 0.0, 21.07], [-3.75, 2.17, 22.62], [-1.88, 1.08, 25.7], [-3.76, 0.03, 27.29], [-3.74, 2.17, 28.86], [-3.76, 4.33, 7.11], [-5.64, 3.25, 8.66], [-5.63, 5.42, 10.21], [-3.75, 4.34, 13.32], [-5.63, 3.25, 14.88], [-5.63, 5.42, 16.43], [-3.75, 4.34, 19.51], [-5.63, 3.25, 21.07], [-5.63, 5.42, 22.62], [-3.74, 4.34, 25.68], [-5.59, 3.27, 27.25], [-5.62, 5.41, 28.85], [-7.51, 4.33, 7.11], [-1.88, 9.75, 8.66], [-7.51, -4.33, 10.21], [-7.51, 4.34, 13.32], [0.0, 0.0, 14.88], [-7.51, -4.34, 16.43], [-7.51, 4.34, 19.51], [0.0, 0.0, 21.07], [-7.51, -4.34, 22.62], [-7.5, 4.34, 25.7], [-9.38, 3.21, 27.19], [-7.5, -4.38, 28.86], [-7.51, -2.17, 7.11], [-1.88, 3.25, 8.66], [-1.88, 5.42, 10.21], [-7.51, -2.17, 13.32], [-1.88, 3.25, 14.88], [-1.88, 5.42, 16.43], [-7.51, -2.17, 19.51], [-1.88, 3.25, 21.07], [-1.88, 5.42, 22.62], [-7.5, -2.21, 25.7], [-1.9, 3.23, 27.25], [-1.91, 5.44, 28.78], [-1.88, 7.59, 7.11], [-3.76, 6.5, 8.66], [-1.88, -1.08, 10.21], [-1.88, 7.59, 13.32], [-3.75, 6.5, 14.88], [-1.88, -1.08, 16.43], [-1.88, 7.59, 19.51], [-3.75, 6.5, 21.07], [-1.88, -1.08, 22.62], [-1.88, 7.58, 25.67], [-3.8, 6.51, 27.22], [-1.86, -1.1, 28.84], [-5.12, 6.15, 53.38], [-3.3, 3.97, 51.36], [-1.5, 1.79, 51.45], [-7.2, 0.69, 51.61], [-5.23, -1.46, 51.66], [-5.27, 6.12, 49.23], [-8.03, -2.0, 49.32], [-1.48, 1.79, 47.01], [-3.36, 3.96, 47.01], [-5.24, -1.46, 47.01], [-7.12, 0.7, 47.01], [-5.24, 6.12, 44.75], [-8.06, -2.01, 44.75], [-3.36, 3.96, 42.49], [-1.48, 1.79, 42.49], [-7.12, 0.7, 42.49], [-5.24, -1.46, 42.49], [-5.24, 6.12, 40.24], [-8.06, -2.01, 40.24], [-1.48, 1.79, 37.98], [-3.36, 3.96, 37.98], [-5.24, -1.46, 37.98], [-7.12, 0.7, 37.98], [-5.2, 6.11, 35.63], [-8.08, -2.01, 35.73], [-3.41, 3.98, 33.31], [-1.5, 1.8, 33.47], [-7.08, 0.73, 33.47], [-5.25, -1.48, 33.57], [-7.82, -2.07, 31.33], [-4.18, 1.27, 53.38], [-2.36, -0.91, 51.36], [-2.44, 6.66, 51.45], [-6.26, -4.19, 51.61], [-6.17, 3.42, 51.66], [-4.33, 1.24, 49.23], [-8.97, 2.88, 49.32], [-2.42, 6.67, 47.01], [-2.42, -0.92, 47.01], [-6.18, 3.41, 47.01], [-6.18, -4.17, 47.01], [-4.3, 1.25, 44.75], [-8.99, 2.87, 44.75], [-2.42, -0.92, 42.49], [-2.42, 6.67, 42.49], [-6.18, -4.17, 42.49], [-6.18, 3.41, 42.49], [-4.3, 1.25, 40.24], [-8.99, 2.87, 40.24], [-2.42, 6.67, 37.98], [-2.42, -0.92, 37.98], [-6.18, 3.41, 37.98], [-6.18, -4.17, 37.98], [-4.3, 1.27, 35.64], [-9.01, 2.84, 35.72], [-2.47, -0.9, 33.4], [-2.4, 6.63, 33.39], [-6.12, -4.16, 33.54], [-6.21, 3.39, 33.46], [-9.09, 2.93, 31.38]], "largest_force_eV_per_A": 0.011}, "notes_on_the_results": {"warnings": ["The slab of BaAgSb carries a field, by which its levels are put 0.14 eV higher at the interface than in its middle. The values are less sure for that.", "BaAgSb's bare levels, and so the dipole, are those of its partly filled plane, and may be far from a real surface's. So may the line-up, where the crystals hardly bond.", "In r²SCAN's narrower gaps the two crystals' bands overlap, so charge that passes between them may make the offsets too small."]}, "run_times": ["structure search with the learned potential PET-MAD and D3 (144 atoms): 145 s on 16 vCPUs (Intel Xeon).", "r²SCAN+rVV10 potentials and edges of a bulk crystal in our DFT code, 2 runs (3 to 6 atoms): 3 to 6 s each on 16 vCPUs (AMD EPYC).", "HSE06 band edges of a bulk crystal in our DFT code, 2 runs (3 to 6 atoms): 6 to 11 s each on 16 vCPUs (AMD EPYC).", "r²SCAN+rVV10 relaxation of a slab in our DFT code, 3 runs (60 to 144 atoms): 56 to 858 s each on 16 vCPUs (AMD EPYC).", "r²SCAN+rVV10 single point of a slab in our DFT code (144 atoms): 310 s on 60 vCPUs (AMD EPYC).", "r²SCAN+rVV10 single point of a slab in our DFT code, 2 runs (60 to 84 atoms): 104 to 199 s each on 16 vCPUs (AMD EPYC)."]}